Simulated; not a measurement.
{"property": "how strain changes a point defect's energies", "host": "polar Hf0.5Zr0.5O2 with its cations ordered", "formula": "HfZrO4", "defect": "F on a site of O paired with Sr on a site of Hf", "symbol": "F_O–Sr_Hf", "method": "Plane-wave PAW DFT, in a supercell of 144 sites with one k-point away from Γ, Gaussian smearing of 0.01 eV and no symmetry, at 0 K and without vibrations, dispersion or spin–orbit coupling. Each charge starts from its own lowest site, structure and spin, which a search of many sites, rebonded shapes and random moves had found in r²SCAN and HSE06, without strain and with an older build. HSE06 relaxed the atoms to 0.005 eV/Å without strain, and to 0.01 at each strain of the series. DD-r²SCAN and r²SCAN each moved the atoms again, without strain. Each method has its own lattice and elastic constants, and its cutoff's middle is 510 eV in HSE06, 570 eV in DD-r²SCAN and 570 eV in r²SCAN. DD-r²SCAN is a dielectric-dependent global hybrid on r²SCAN, whose 20.5% of exact exchange is the inverse of r²SCAN's optical permittivity. Each relaxed cell was searched for lower electronic states. A strained one starts from the unstrained structure and magnetic order, so another form may come lower under strain. Dipoles come from the stress less the perfect supercell's, averaged over the defect's own symmetry. Charged formation energies have Kumagai and Oba's correction, with r²SCAN's static permittivity and its slope in the strain. Their dipoles take the band edge's own slope, in place of the program's estimated offset.", "known_error": "Against measurements, and as a share of their mean size, HSE06 missed the volumes of 12 dopants in Si, Ge, GaAs and diamond by 20% on average, the pressure shifts of 16 levels in Si, Ge, GaAs and InP by 19%, and the traceless dipoles of 6 defects in Si and diamond by 26%, with every clear sign right. Most of those levels' shifts are largely the band's own. No other host was checked, and so no oxide or nitride.", "definitions": "Strain and stress are positive in tension. The conventional cell's a lies along x and its b in the plane of x and y, and tensors are listed as xx, yy, zz, yz, xz and xy. The elastic dipole is minus the formation energy's slope in the strain, with the atoms' chemical potentials fixed. The relaxation volume is that energy's slope in the pressure, where 1 Å³ is 6.24 meV/GPa. It's the crystal's change of volume at a fixed number of sites. An atom's listed neighbours are only its nearest, and may leave out bonds that are over about a tenth longer. A charged defect's values depend on where its electrons go, and have the Fermi level tied to the valence band's top unless they name the conduction band. Where a strain splits either edge, dipoles and slopes take its mean, while the series takes the highest valence state and the lowest conduction one. Under biaxial strain the crystal is a film on the named plane with a free face, and under uniaxial stress a bar along the named direction with free sides, both by linear elasticity. The values hold only for the printed form and its copies under the host's symmetry. Any form on an unlike site or along an unlike bond wasn't strained, though it can lie close in energy and have slopes of the other sign.", "notes": ["By the search it can also take the charge +1 and +2, at which it wasn't strained.", "In HSE06 the charge -3 has a carrier that is only weakly bound, and spreads over many atoms. Its dipole's shape and axis may follow the supercell and its k-point, so those, its slopes and its series away from pure pressure are unreliable in every method."], "host_crystal": {"space_group": "Pc", "a_b_c_Å": {"HSE06": [5.256, 5.046, 5.072], "DD-r²SCAN": [5.242, 5.034, 5.059], "r²SCAN": [5.265, 5.051, 5.078]}, "β_in_HSE06_degrees": 90.2, "volume_per_atom_Å3": {"HSE06": 11.21, "DD-r²SCAN": 11.13, "r²SCAN": 11.25}, "bulk_modulus_GPa": {"HSE06": 215, "DD-r²SCAN": 227, "r²SCAN": 214}, "elastic_constants_in_HSE06_GPa": {"C11": 370, "C12": 141, "C13": 105, "C22": 415, "C23": 132, "C25": 3, "C33": 406, "C35": 3, "C44": 95, "C46": -2, "C55": 88, "C66": 130}, "band_gap_eV": {"HSE06": 5.63, "DD-r²SCAN": 6.36, "r²SCAN": 4.47}, "gap_under_pressure_meV_per_GPa": {"HSE06": 10.9, "DD-r²SCAN": 13.5, "r²SCAN": 13.0}, "dipole_to_add_per_unit_charge_for_the_conduction_band_in_HSE06_eV": [-0.3, 3.6, 4.3, 0.0, 0.6, 0.0]}, "states": [{"charge": -1, "net_spin_μB": 0, "structure_in_HSE06": {"point_group_within_0.1_Å": "1", "in_words": "One Sr has 1 F at 2.25 Å and 6 O at 2.30 to 2.44 Å, and lies on a site of Hf, which in the perfect crystal has 7 neighbours at a mean 2.15 Å. One F has 1 Zr at 2.14 Å, 1 Hf at 2.16 Å, 1 Sr at 2.25 Å and 1 O at 2.35 Å, and lies 0.23 Å from a site of O, which in the perfect crystal has 3 neighbours at a mean 2.11 Å. The host's other largest moves are O by 0.35 Å.", "nearest_atoms_Å": ["Sr 0.44 -0.94 0.43", "F -0.44 0.94 -0.45", "Zr 0.19 1.82 -2.28", "Hf -2.23 1.83 0.39", "O -1.04 -2.08 1.76", "O -1.12 3.14 -0.91", "O 2.35 0.16 -0.48", "O 1.81 -2.41 1.76", "O 1.07 0.07 2.52", "O 1.69 -2.46 -0.97", "O -1.21 -2.07 -0.97"]}, "Bader_charges_and_volumes_in_HSE06": "Sr +1.60 e and 13.9 Å³; F -0.82 e and 10.9 Å³; the perfect host's Hf +2.78 e and 9.7 Å³; the perfect host's O -1.38 e and 11.9 Å³; the perfect host's Zr +2.74 e and 9.8 Å³", "elastic_dipole_eV": {"HSE06": [14.3, 19.9, 20.4, -3.5, 0.7, -1.5], "DD-r²SCAN": [15.2, 20.5, 20.8, -3.6, 0.7, -1.5], "r²SCAN": [14.7, 19.7, 20.2, -3.5, 0.6, -1.5]}, "relaxation_volume_Å3": {"HSE06": 13.3, "DD-r²SCAN": 13.2, "r²SCAN": 13.5}, "relaxation_volume_with_the_Fermi_level_at_the_conduction_band_Å3": {"HSE06": 11.6, "DD-r²SCAN": 11.1, "r²SCAN": 11.4}, "slopes_of_the_formation_energy": {"meV_per_%_of_biaxial_strain": {"(0 0 1)": {"HSE06": -223, "DD-r²SCAN": -232, "r²SCAN": -222}}, "meV_per_%_of_strain_under_uniaxial_stress": {"[1 0 0]": {"HSE06": -53, "DD-r²SCAN": -54, "r²SCAN": -53}}}}, {"charge": -3, "net_spin_μB": 0, "structure_in_HSE06": {"point_group_within_0.1_Å": "1", "in_words": "One Sr has 1 F at 2.26 Å and 7 O at 2.31 to 2.58 Å, and lies 0.17 Å from a site of Hf, which in the perfect crystal has 7 neighbours at a mean 2.15 Å. One F has 1 Zr at 2.07 Å, 1 Hf at 2.21 Å, 1 Sr at 2.26 Å and 1 O at 2.38 Å, and lies 0.34 Å from a site of O, which in the perfect crystal has 3 neighbours at a mean 2.11 Å. The host's other largest moves are O by 0.62 Å, O by 0.58 Å, O by 0.52 Å and Zr by 0.36 Å.", "nearest_atoms_Å": ["F -0.44 0.86 -0.57", "Sr 0.45 -0.86 0.59", "Zr 0.24 1.84 -2.26", "Hf -2.17 1.84 0.40", "O -1.02 -2.09 1.89", "O -1.06 3.14 -0.84", "O 2.37 0.17 -0.39", "O 1.85 -2.38 1.84", "O -1.18 -2.03 -0.88", "O 1.71 -2.43 -0.88", "O 1.00 -0.03 2.88", "O -1.35 0.56 1.76", "Zr -0.10 1.62 3.17", "O -0.19 0.91 5.26"]}, "Bader_charges_and_volumes_in_HSE06": "Sr +1.60 e and 13.9 Å³; F -0.82 e and 10.6 Å³", "elastic_dipole_eV": {"HSE06": [12.3, 22.8, 32.1, -8.1, 0.5, -1.8], "DD-r²SCAN": [12.9, 23.0, 32.5, -8.4, 0.6, -2.1], "r²SCAN": [12.3, 22.2, 32.0, -7.8, 0.5, -2.0]}, "relaxation_volume_Å3": {"HSE06": 16.4, "DD-r²SCAN": 16.1, "r²SCAN": 16.5}, "relaxation_volume_with_the_Fermi_level_at_the_conduction_band_Å3": {"HSE06": 11.1, "DD-r²SCAN": 9.6, "r²SCAN": 10.2}, "slopes_of_the_formation_energy": {"meV_per_%_of_biaxial_strain": {"(0 0 1)": {"HSE06": -164, "DD-r²SCAN": -163, "r²SCAN": -152}}, "meV_per_%_of_strain_under_uniaxial_stress": {"[1 0 0]": {"HSE06": -5, "DD-r²SCAN": -3, "r²SCAN": -1}}}}], "levels": [{"transition": "(-1/-3)", "notes": ["In r²SCAN it lies outside the gap."], "above_the_valence_band_eV": {"HSE06": 5.46, "DD-r²SCAN": 5.88, "r²SCAN": 4.61}, "growth_of_its_distance_from_the_valence_band_meV_per_GPa": {"HSE06": 9, "DD-r²SCAN": 9, "r²SCAN": 9}, "growth_of_its_distance_from_the_conduction_band_meV_per_GPa": {"HSE06": 1, "DD-r²SCAN": 5, "r²SCAN": 4}}], "agreement_of_the_methods": "Each of the defect's volumes and slopes has 3 methods. Of the 9 that aren't close to zero, they agree on every sign, and their range is a median 5% of the largest size. They agree on the order of the charges' volumes.", "series_in_HSE06": {"hydrostatic_pressure": {"volume_change_%": [-1.5, 0.0, 1.5], "pressure_GPa": [3.38, 0.0, -3.06], "band_gap_eV": [5.668, 5.627, 5.598], "charge_-1": {"change_in_formation_energy_meV": [273, 0, -263], "mean_distance_from_Sr_to_its_1_nearest_F_Å": [2.238, 2.251, 2.266], "mean_distance_from_F_to_its_1_nearest_Zr_Å": [2.135, 2.137, 2.14]}, "charge_-3": {"change_in_formation_energy_meV": [325, 0, -319], "mean_distance_from_Sr_to_its_1_nearest_F_Å": [2.246, 2.26, 2.274], "mean_distance_from_F_to_its_1_nearest_Zr_Å": [2.061, 2.069, 2.078]}, "(-1/-3)_above_the_valence_band_eV": [5.489, 5.463, 5.435]}, "biaxial_strain_on_(0 0 1)": {"strain_%": [-2.0, -1.0, 0.0, 1.0, 2.0], "stress_GPa": [-10.21, -4.89, 0.0, 4.36, 8.01], "volume_change_per_unit_strain": 1.42, "band_gap_eV": [5.648, 5.638, 5.627, 5.625, 5.643], "rise_of_the_valence_top_beyond_its_mean_slope_meV": [0, -1, 0, -4, -19], "charge_-1": {"change_in_formation_energy_meV": [429, 221, 0, -221, -428], "mean_distance_from_Sr_to_its_1_nearest_F_Å": [2.221, 2.236, 2.251, 2.267, 2.283], "mean_distance_from_F_to_its_1_nearest_Zr_Å": [2.131, 2.134, 2.137, 2.137, 2.135]}, "charge_-3": {"change_in_formation_energy_meV": [248, 147, 0, -167, -318], "mean_distance_from_Sr_to_its_1_nearest_F_Å": [2.236, 2.248, 2.26, 2.273, 2.288], "mean_distance_from_F_to_its_1_nearest_Zr_Å": [2.061, 2.065, 2.069, 2.073, 2.076]}, "(-1/-3)_above_the_valence_band_eV": [5.373, 5.426, 5.463, 5.49, 5.518]}, "uniaxial_stress_along_[1 0 0]": {"strain_%": [-1.0, 0.0, 1.0], "stress_GPa": [-3.24, 0.0, 2.98], "volume_change_per_unit_strain": 0.55, "band_gap_eV": [5.607, 5.627, 5.648], "charge_-1": {"change_in_formation_energy_meV": [51, 0, -52], "mean_distance_from_Sr_to_its_1_nearest_F_Å": [2.25, 2.251, 2.253], "mean_distance_from_F_to_its_1_nearest_Zr_Å": [2.135, 2.137, 2.139]}, "charge_-3": {"change_in_formation_energy_meV": [-3, 0, -7], "mean_distance_from_Sr_to_its_1_nearest_F_Å": [2.259, 2.26, 2.261], "mean_distance_from_F_to_its_1_nearest_Zr_Å": [2.066, 2.069, 2.073]}, "(-1/-3)_above_the_valence_band_eV": [5.436, 5.463, 5.486]}}, "run_times": ["HSE06 relaxation and search for lower states of the perfect supercell, in the DFT code (144 atoms): 38 s on one H100.", "HSE06 relaxation and search for lower states, in the DFT code, 2 runs (144 atoms): 44 to 67 s each on one H100.", "HSE06 relaxations and searches for lower states under strain of the perfect supercell, in the DFT code, 2 runs (144 atoms): 71 to 140 s each on one H200.", "HSE06 relaxations and searches for lower states under strain of the perfect supercell, in the DFT code (144 atoms): 72 s on one H100.", "HSE06 relaxations and searches for lower states under strain, in the DFT code, 2 runs (144 atoms): 278 to 348 s each on one H100.", "DD-r²SCAN relaxation and search for lower states of the perfect supercell, in the DFT code (144 atoms): 51 s on one H100.", "DD-r²SCAN relaxation and search for lower states, in the DFT code, 2 runs (144 atoms): 64 to 112 s each on one H100.", "r²SCAN relaxation and search for lower states of the perfect supercell, in the DFT code (144 atoms): 185 s on 8 vCPUs (AMD EPYC).", "r²SCAN relaxation and search for lower states, in the DFT code, 2 runs (144 atoms): 325 to 927 s each on 8 vCPUs (AMD EPYC 9755)."]}